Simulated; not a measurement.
{"title": "A molecule breaks one of a surface atom's bonds (the etchant: Cl₂; the proton's relay: none; the surface: β-Si₃N₄(0001) with 6.0 NH₂ and 6.0 NH per nm²; the site: 1; the bond: to *N (a back bond); the atom's end groups: Cl₃; the atom's bonds to the solid: 1; the earlier steps: 2 × HCl)", "sort": "a molecule breaks one of a surface atom's bonds", "series": [{"series": "A molecule breaks one of a surface atom's bonds (the proton's relay: none; the surface: β-Si₃N₄(0001) with 6.0 NH₂ and 6.0 NH per nm²; the site: 1; the bond: to *N (a back bond); the atom's end groups: Cl₃; the atom's bonds to the solid: 1; the earlier steps: 2 × HCl)", "what_changes": "the etchant", "here": "Cl₂"}, {"series": "A molecule breaks one of a surface atom's bonds (the etchant: Cl₂; the proton's relay: none; the atom's end groups: Cl₃; the atom's bonds to the solid: 1; the earlier steps: 2 × HCl; the kind of bond: one to the solid)", "what_changes": "the surface and its site", "here": "β-Si₃N₄(0001) with 6.0 NH₂ and 6.0 NH per nm²; site 1; (*N)SiCl₃; bond to *N (a back bond)"}, {"series": "A molecule breaks one of a surface atom's bonds (the etchant: Cl₂; the proton's relay: none; the surface: β-Si₃N₄(0001) with 6.0 NH₂ and 6.0 NH per nm²; the site: 1; the atom's end groups at first: Cl; the kind of bond: one to the solid; the earlier steps' gas: HCl)", "what_changes": "the number of earlier steps on that atom, and where an atom has unlike bonds the one that breaks", "here": "2, (*N)SiCl₃, bond to *N (a back bond)"}, {"series": "A molecule breaks one of a surface atom's bonds (the etchant: X₂; the proton's relay: none; the surface: β-Si₃N₄(0001) with 6.0 NH₂ and 6.0 NH per nm²; the site: 1; the bond: to *N (a back bond); the atom's end groups: X₃; the atom's bonds to the solid: 1; the earlier steps: 2 × HX)", "what_changes": "the halogen X", "here": "Cl"}], "method": "The structures were to be converged with r²SCAN+rVV10 on a slab, in VASP 6.6.1, after any search for them with a learned potential.", "no_result": "The potential found no product of an earlier step that holds together. ", "run_times": ["r²SCAN+rVV10 relaxation in VASP, with the learned potential PET-MAD choosing the steps (157 atoms): 665 s on 16 vCPUs (AMD EPYC).", "r²SCAN+rVV10 single point in VASP, after a rough start in RPBE (157 atoms): 310 s on 32 vCPUs (AMD EPYC).", "search for the lowest product with the learned potential PET-MAD and D3(BJ), 2 runs (159 atoms): 622 to 628 s each on 16 vCPUs (AMD EPYC)."]}